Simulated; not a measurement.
{"material": "P6₃22 SrTa₄O₁₁(10-12) on Pnnm CaCl₂(010)", "family": "junctions of semiconductors and insulators", "design": {"substrate": "CaCl2", "film": "SrTa4O11", "fit": 1}, "method": "One abrupt interface between two stoichiometric slabs in vacuum, at 0 K, with the film strained to the substrate. Indices are on the axes of each space group's standard setting. Each crystal was relaxed beforehand in r²SCAN+rVV10 in VASP. The learned potential PET-MAD ranked its faces and endings, and with D3 chose the arrangement, and but for magnetic metals and some other magnets set the film's thinning and inner displacements and each slab's far face, which DFT holds as they are. r²SCAN+rVV10 in our DFT code (PAW, 480 eV, dipole correction) relaxed up to 6 Å on each side of the interface, and the same atoms of each slab alone, for up to three pairs of endings. The values are those of the pair with the highest work of separation less the cost of its two cuts, which is the potential's less what the bare slabs gain in DFT. Band edges are those of the unstrained bulk crystals in HSE06, plus any spin–orbit shift from r²SCAN in VASP, lined up by the atoms' potentials in each slab's middle, and followed to the interface along any field there.", "check_against_measurements": {"summary": "The valence offsets were compared with published measurements on 103 pairs, whatever face was measured, and the conduction offsets on 40, many of them derived from measured gaps. They were 0.91 and 0.93 eV off (root mean square). Half of the valence offsets were within 0.38 eV, but 19 missed by over 1 eV, and the worst by 3.9 eV. Sorted afterwards, those with a face that is said to be made neutral by a partly filled plane, or with a warning of a field, did no better than predicting no change, and those with a gap of over 6 eV were about 1.2 eV off. The work and the dipole are unchecked. About a fifth of the library was added after this comparison: most of its magnets, ordered alloys and semimetals, every crystal of over 24 atoms, and those with Pr, Nd or a noble gas.", "properties": {"valence offset": {"bar": "missed, with a mean error in a change of 0.92 eV, against a bar of 0.35 and 1.76 for predicting no change", "least_change_taken_as_resolved": "0.95 eV"}, "conduction offset": {"bar": "missed, with a mean error in a change of 0.70 eV, against a bar of 0.35 and 1.42 for predicting no change", "least_change_taken_as_resolved": "0.95 eV"}}}, "warnings": ["Only those faces of SrTa₄O₁₁ that have small cells were tried, so it may have one of lower energy.", "Nothing tests how far the two crystals would react in time, or whether this interface could be grown. Other faces, endings or oxygen contents can give very different values."], "caution": "Some of these results are doubtful; see the notes after them.", "substrate": {"formula": "CaCl2", "space_group": "Pnnm", "lattice_lengths_A": [6.204, 6.471, 4.142], "face": "(010)", "cells_in_the_ending": 1, "outer_planes_before_relaxing": "Cl, Ca at 1.1 Å, Cl at 2.2 Å", "on_the_relaxed_bare_face": "each element's outermost atom lies at a depth of 0.0 Å for Cl and 1.3 Å for Ca", "hse06_gap_eV": 7.04, "r2scan_rvv10_gap_without_spin_orbit_coupling_eV": 6.0, "spin_orbit_coupling_included": false, "bare_ionisation_energy_eV": 8.98, "bare_electron_affinity_eV": 1.93}, "film": {"formula": "SrTa4O11", "space_group": "P6_322", "lattice_lengths_A": [6.243, 6.243, 12.349], "face": "(10-12)", "cells_in_the_ending": 1, "outer_planes_before_relaxing": "Ta₂O₂, O₃ at 0.5 Å, O₃ at 0.6 Å, SrTaO at 1.0 Å", "on_the_relaxed_bare_face": "each element's outermost atom lies at a depth of 0.0 Å for O, 0.9 Å for Ta and 1.0 Å for Sr", "note": "The lattice lengths are the unstrained crystal's, and the bare levels the strained film's.", "hse06_gap_eV": 4.91, "r2scan_rvv10_gap_without_spin_orbit_coupling_eV": 4.09, "spin_orbit_coupling_included": true, "bare_ionisation_energy_eV": 7.77, "bare_electron_affinity_eV": 2.86}, "fit": "1 cell of SrTa₄O₁₁(10-12) on 4 of CaCl₂(010), with [1-210] along [100], in 102.8 Å² and 232 atoms; the film is strained by +0.9% and −0.6% in the plane and +0.0% along its normal", "values": {"valence_offset_eV": -0.09, "conduction_offset_eV": -2.22, "work_of_separation_J_per_m2": 1.03, "shortest_distance_across_A": 2.26, "interface_dipole_eV": -1.3, "alignment": "between types I and II, as the two valence edges are nearly level"}, "standard_errors": {}, "definitions": {"valence_offset_eV": "The film's valence edge less the substrate's.", "conduction_offset_eV": "The film's conduction edge less the substrate's.", "work_of_separation_J_per_m2": "The energy to part the interface into two relaxed slabs, with the film still strained.", "shortest_distance_across_A": "The shortest distance between an atom of the substrate and one of the film.", "interface_dipole_eV": "How far joining raises the film's levels against the substrate's, from where a common vacuum level puts them."}, "search": ["the learned potential PET-MAD, with D3's dispersion, relaxed 32 placings of 2 pairs of endings, and has a work of separation of 1.03 J/m² for this one", "CaCl₂ ends, before relaxing and in one cell of its face, in Cl, Ca at 1.1 Å, Cl at 2.2 Å", "SrTa₄O₁₁ ends, before relaxing and in one cell of its face, in Ta₂O₂, O₃ at 0.5 Å, O₃ at 0.6 Å, SrTaO at 1.0 Å", "SrTa₄O₁₁ is chiral, and the search may have laid it in either hand"], "other_endings": ["in the same DFT with SrTa₄O₁₁ ending in O, Ta₂O₂ at 1.2 Å, O₅ at 1.7 Å, SrTaO at 2.1 Å (the cut goes through a plane of Ta₂O₄, and leaves it partly filled, with O), which ranks 0.15 J/m² behind: valence offset −0.85 eV, conduction offset −2.98 eV, dipole −1.21 eV and work of separation 0.84 J/m², with a bare ionisation energy of 8.62 eV for SrTa₄O₁₁ and O–Ca nearest across (its joined cell's furthest atom, of Cl, moved 1.78 Å; less sure, for a rearranged joined cell, a rearranged bare slab and the start of a reaction or of mixing)"], "bonding": "shortest distance across 2.26 Å (O–Ca, the film's atom first); contacts within 1.17 times their covalent radii and 0.7 Å of both atoms' shortest: O–Ca 5.8 per nm² at 2.26–2.69 Å, Ta–Cl 2.9 per nm² at 2.35–2.54 Å, Sr–Cl 1.9 per nm² at 3.00–3.09 Å", "structure": {"cell_A": [[0.0, 6.204, 0.0], [-16.57, 0.0, 0.0], [0.0, 0.0, 51.84]], "symbols": "Cl Ca Cl Cl Ca Cl Cl Ca Cl Cl Ca Cl Cl Ca Cl Cl Ca Cl Cl Ca Cl Cl Ca Cl Cl Ca Cl Cl Ca Cl Cl Ca Cl Cl Ca Cl Cl Ca Cl Cl Ca Cl Cl Ca Cl Cl Ca Cl Cl Ca Cl Cl Ca Cl Cl Ca Cl Cl Ca Cl Cl Ca Cl Cl Ca Cl Cl Ca Cl Cl Ca Cl O O Ta Ta O O O O O O Sr Ta O O Ta Ta O O O O Sr Ta O O O O O O Ta Ta O O O O Ta Ta O O O O O O Sr Ta O O Ta Ta O O O O Sr Ta O O O O O O Ta Ta O O O O Ta Ta O O O O O O Sr Ta O O Ta Ta O O O O Sr Ta O O O O O O Ta Ta O O O O Ta Ta O O O O O O Sr Ta O O Ta Ta O O O O Sr Ta O O O O O O Ta Ta O O O O Ta Ta O O O O O O Sr Ta O O Ta Ta O O O O Sr Ta O O O O O O Ta Ta O O", "substrate_atoms": 72, "positions_from_the_learned_potential_A": [[-12.42, 4.19, 6.54], [-10.35, 3.15, 7.83], [-12.42, 1.54, 8.78], [-10.35, 4.71, 10.03], [-12.43, 0.0, 11.02], [-10.36, 1.42, 12.1], [-12.43, 4.52, 13.17], [-10.36, 3.1, 14.25], [-12.43, 1.68, 15.33], [-10.36, 4.78, 16.41], [-12.43, 0.0, 17.49], [-10.36, 1.42, 18.57], [-12.43, 4.52, 19.64], [-10.35, 3.08, 20.8], [-12.43, 1.57, 21.63], [-10.57, 4.78, 23.0], [-12.5, 0.27, 24.14], [-10.1, 1.57, 24.77], [-8.28, 4.19, 6.54], [-6.21, 3.15, 7.83], [-8.28, 1.54, 8.78], [-6.21, 4.71, 10.03], [-8.28, 0.0, 11.02], [-6.21, 1.42, 12.1], [-8.28, 4.52, 13.17], [-6.21, 3.1, 14.25], [-8.28, 1.68, 15.33], [-6.21, 4.78, 16.41], [-8.28, 0.0, 17.49], [-6.21, 1.42, 18.57], [-8.28, 4.52, 19.64], [-6.28, 3.02, 20.71], [-8.32, 1.52, 21.65], [-6.32, 4.71, 22.83], [-8.39, 5.82, 24.27], [-6.21, 1.68, 24.12], [-4.14, 4.19, 6.54], [-2.07, 3.15, 7.83], [-4.14, 1.54, 8.78], [-2.07, 4.71, 10.03], [-4.14, 0.0, 11.02], [-2.07, 1.42, 12.1], [-4.14, 4.52, 13.17], [-2.07, 3.1, 14.25], [-4.14, 1.68, 15.33], [-2.07, 4.78, 16.41], [-4.14, 0.0, 17.49], [-2.07, 1.42, 18.57], [-4.14, 4.52, 19.64], [-2.06, 3.11, 20.71], [-4.11, 1.54, 21.54], [-1.92, 4.84, 22.84], [-4.14, 6.0, 23.7], [-2.54, 1.88, 24.66], [-16.56, 4.19, 6.54], [-14.5, 3.15, 7.83], [-16.57, 1.54, 8.78], [-14.5, 4.71, 10.03], [-16.57, 0.0, 11.02], [-14.5, 1.42, 12.1], [0.0, 4.52, 13.17], [-14.5, 3.1, 14.25], [0.0, 1.68, 15.33], [-14.5, 4.78, 16.41], [0.0, 0.0, 17.49], [-14.5, 1.42, 18.57], [0.0, 4.52, 19.64], [-14.46, 3.19, 20.81], [-16.55, 1.95, 22.06], [-14.64, 5.3, 22.7], [-0.09, 0.19, 24.14], [-13.17, 3.07, 24.5], [-14.28, 0.99, 45.3], [-4.02, 4.73, 45.26], [-15.0, 2.51, 44.58], [-6.91, 1.52, 44.62], [-9.36, 5.32, 45.07], [-6.23, 3.16, 45.13], [-0.94, 5.73, 44.83], [-12.07, 6.07, 44.84], [-6.36, 6.02, 45.14], [-14.43, 4.28, 45.07], [-2.12, 3.65, 44.45], [-10.35, 0.41, 44.32], [-8.77, 1.72, 44.52], [-0.21, 2.19, 44.28], [-13.77, 5.7, 43.94], [-5.34, 4.67, 44.08], [-14.29, 2.5, 42.95], [-6.14, 1.49, 43.02], [-11.2, 2.24, 43.63], [-2.58, 1.44, 43.29], [-9.1, 3.77, 43.12], [-0.91, 0.4, 43.27], [-12.81, 4.47, 42.73], [-4.48, 5.89, 42.7], [-15.44, 6.11, 43.03], [-10.2, 5.91, 42.61], [-4.18, 3.45, 42.89], [-1.83, 5.08, 42.46], [-4.24, 1.6, 42.2], [-12.41, 2.54, 42.19], [-6.76, 4.25, 42.36], [-12.89, 0.59, 42.29], [-11.04, 3.73, 41.34], [-0.75, 1.15, 41.23], [-11.56, 5.69, 41.13], [-3.24, 4.77, 41.15], [-5.49, 2.2, 40.82], [-3.44, 0.58, 40.72], [-13.59, 2.68, 40.61], [-8.56, 3.09, 40.73], [-2.83, 2.93, 40.77], [-11.16, 1.4, 40.75], [-15.04, 0.64, 40.49], [-6.67, 3.73, 40.48], [-4.93, 4.68, 40.22], [-12.98, 5.3, 39.95], [-10.2, 2.85, 39.7], [-1.92, 1.48, 39.71], [-10.21, 5.27, 39.7], [-1.91, 5.25, 39.71], [-7.42, 5.28, 39.45], [-15.48, 4.66, 39.2], [-5.46, 0.61, 39.02], [-13.74, 3.72, 39.02], [-9.32, 1.38, 38.7], [-1.05, 2.96, 38.71], [-11.87, 3.11, 38.71], [-6.73, 2.74, 38.66], [-0.39, 0.61, 38.63], [-14.79, 2.15, 38.4], [-0.63, 4.82, 38.26], [-8.92, 5.71, 38.26], [-3.14, 1.22, 38.2], [-9.32, 3.72, 38.06], [-7.49, 0.61, 37.27], [-13.66, 4.31, 37.14], [-7.9, 2.61, 37.09], [-16.18, 1.71, 37.09], [-2.02, 5.25, 36.95], [-16.41, 3.71, 36.71], [-10.07, 5.85, 36.68], [-15.77, 6.05, 36.64], [-7.46, 4.47, 36.64], [-4.94, 0.02, 36.63], [-11.35, 3.72, 36.32], [-3.06, 0.61, 36.31], [-1.34, 1.57, 36.15], [-9.39, 2.19, 35.88], [-6.6, 5.95, 35.64], [-14.9, 4.58, 35.64], [-6.62, 2.17, 35.63], [-14.88, 2.15, 35.65], [-3.82, 2.18, 35.38], [-11.88, 1.56, 35.13], [-1.86, 3.71, 34.95], [-10.15, 0.62, 34.95], [-5.72, 4.48, 34.64], [-14.03, 6.06, 34.64], [-8.28, 0.01, 34.64], [-3.13, 5.84, 34.59], [-13.37, 3.71, 34.56], [-11.19, 5.25, 34.33], [-13.6, 1.72, 34.19], [-5.32, 2.61, 34.19], [-16.11, 4.32, 34.13], [-5.73, 0.61, 33.99], [-3.89, 3.72, 33.2], [-10.07, 1.21, 33.07], [-4.3, 5.71, 33.02], [-12.58, 4.82, 33.02], [-15.0, 2.14, 32.88], [-12.82, 0.61, 32.64], [-6.47, 2.75, 32.61], [-1.34, 3.12, 32.56], [-12.18, 2.95, 32.57], [-3.87, 1.37, 32.57], [-7.76, 0.62, 32.25], [-16.04, 3.71, 32.25], [-14.31, 4.68, 32.08], [-5.79, 5.3, 31.81], [-3.01, 2.85, 31.57], [-11.3, 1.48, 31.57], [-3.02, 5.27, 31.56], [-11.28, 5.25, 31.58], [-0.23, 5.28, 31.31], [-8.26, 4.66, 31.07], [-14.75, 0.62, 30.84], [-6.51, 3.72, 30.84], [-2.1, 1.39, 30.53], [-10.37, 2.93, 30.57], [-4.63, 3.12, 30.53], [-16.1, 2.73, 30.55], [-9.76, 0.6, 30.53], [-7.56, 2.15, 30.26], [-9.95, 4.81, 30.14], [-1.69, 5.7, 30.16], [-12.47, 1.16, 30.06], [-2.11, 3.74, 29.93], [-0.3, 0.57, 29.12], [-6.41, 4.35, 29.02], [-0.75, 2.54, 29.02], [-9.02, 1.71, 29.03], [-11.38, 5.17, 28.79], [-9.19, 3.73, 28.59], [-2.79, 5.84, 28.48], [-14.27, 6.16, 28.35], [-8.55, 6.08, 28.53], [-0.2, 4.44, 28.5], [-4.15, 3.85, 28.05], [-12.3, 0.48, 28.08], [-10.69, 1.58, 28.02], [-2.15, 2.29, 27.73], [-15.92, 5.81, 27.46], [-7.69, 4.57, 27.4], [-15.96, 2.14, 27.64], [-7.75, 2.22, 27.55], [-13.15, 2.36, 27.45], [-4.62, 1.5, 27.24], [-11.05, 3.7, 26.67], [-2.76, 0.57, 26.83], [-15.31, 4.4, 26.29], [-6.96, 6.17, 26.43], [-0.94, 0.03, 26.38], [-12.27, 5.96, 26.37], [-6.13, 3.68, 26.44], [-3.71, 5.54, 25.88], [-6.28, 1.74, 26.46], [-14.63, 2.57, 26.4], [-8.87, 4.44, 25.98], [-15.04, 0.92, 25.59]], "relaxed_positions_A": [[-12.42, 4.19, 6.54], [-10.35, 3.15, 7.83], [-12.42, 1.54, 8.78], [-10.35, 4.71, 10.03], [-12.43, 0.0, 11.02], [-10.36, 1.42, 12.1], [-12.43, 4.52, 13.17], [-10.36, 3.1, 14.25], [-12.43, 1.68, 15.33], [-10.36, 4.78, 16.41], [-12.43, 0.0, 17.49], [-10.36, 1.42, 18.57], [-12.43, 4.52, 19.64], [-10.35, 3.08, 20.76], [-12.43, 1.58, 21.65], [-10.59, 4.74, 23.03], [-12.52, 0.26, 24.13], [-10.09, 1.54, 24.82], [-8.28, 4.19, 6.54], [-6.21, 3.15, 7.83], [-8.28, 1.54, 8.78], [-6.21, 4.71, 10.03], [-8.28, 0.0, 11.02], [-6.21, 1.42, 12.1], [-8.28, 4.52, 13.17], [-6.21, 3.1, 14.25], [-8.28, 1.68, 15.33], [-6.21, 4.78, 16.41], [-8.28, 0.0, 17.49], [-6.21, 1.42, 18.57], [-8.28, 4.52, 19.64], [-6.28, 3.02, 20.68], [-8.34, 1.53, 21.67], [-6.31, 4.69, 22.84], [-8.39, 5.8, 24.23], [-6.25, 1.66, 24.11], [-4.14, 4.19, 6.54], [-2.07, 3.15, 7.83], [-4.14, 1.54, 8.78], [-2.07, 4.71, 10.03], [-4.14, 0.0, 11.02], [-2.07, 1.42, 12.1], [-4.14, 4.52, 13.17], [-2.07, 3.1, 14.25], [-4.14, 1.68, 15.33], [-2.07, 4.78, 16.41], [-4.14, 0.0, 17.49], [-2.07, 1.42, 18.57], [-4.14, 4.52, 19.64], [-2.06, 3.11, 20.68], [-4.11, 1.57, 21.58], [-1.92, 4.84, 22.84], [-4.14, 5.99, 23.69], [-2.56, 1.91, 24.67], [-16.56, 4.19, 6.54], [-14.5, 3.15, 7.83], [-16.57, 1.54, 8.78], [-14.5, 4.71, 10.03], [-16.57, 0.0, 11.02], [-14.5, 1.42, 12.1], [0.0, 4.52, 13.17], [-14.5, 3.1, 14.25], [0.0, 1.68, 15.33], [-14.5, 4.78, 16.41], [0.0, 0.0, 17.49], [-14.5, 1.42, 18.57], [0.0, 4.52, 19.64], [-14.46, 3.18, 20.76], [-16.55, 1.97, 22.09], [-14.64, 5.28, 22.71], [-0.09, 0.18, 24.13], [-13.16, 3.07, 24.5], [-14.27, 0.99, 45.29], [-4.01, 4.73, 45.25], [-14.99, 2.52, 44.57], [-6.9, 1.52, 44.61], [-9.34, 5.33, 45.06], [-6.22, 3.17, 45.12], [-0.92, 5.73, 44.82], [-12.06, 6.08, 44.83], [-6.34, 6.03, 45.13], [-14.42, 4.28, 45.06], [-2.11, 3.66, 44.44], [-10.33, 0.41, 44.31], [-8.75, 1.72, 44.5], [-0.2, 2.2, 44.27], [-13.76, 5.71, 43.93], [-5.32, 4.68, 44.07], [-14.28, 2.51, 42.94], [-6.12, 1.5, 43.01], [-11.18, 2.24, 43.62], [-2.56, 1.45, 43.28], [-9.08, 3.78, 43.1], [-0.89, 0.4, 43.26], [-12.8, 4.48, 42.72], [-4.47, 5.89, 42.69], [-15.43, 6.11, 43.02], [-10.19, 5.91, 42.6], [-4.16, 3.46, 42.88], [-1.81, 5.09, 42.45], [-4.23, 1.61, 42.19], [-12.39, 2.55, 42.18], [-6.74, 4.26, 42.35], [-12.87, 0.6, 42.28], [-11.02, 3.73, 41.33], [-0.74, 1.15, 41.22], [-11.55, 5.69, 41.12], [-3.23, 4.77, 41.14], [-5.48, 2.21, 40.81], [-3.43, 0.58, 40.71], [-13.58, 2.69, 40.6], [-8.55, 3.1, 40.72], [-2.82, 2.93, 40.76], [-11.14, 1.4, 40.74], [-15.03, 0.65, 40.48], [-6.66, 3.74, 40.47], [-4.92, 4.68, 40.21], [-12.97, 5.3, 39.94], [-10.18, 2.86, 39.69], [-1.91, 1.48, 39.7], [-10.2, 5.27, 39.69], [-1.89, 5.26, 39.7], [-7.41, 5.28, 39.44], [-15.46, 4.67, 39.18], [-5.44, 0.62, 39.01], [-13.73, 3.72, 39.01], [-9.3, 1.38, 38.69], [-1.04, 2.96, 38.7], [-11.86, 3.11, 38.7], [-6.71, 2.75, 38.65], [-0.38, 0.62, 38.62], [-14.78, 2.15, 38.39], [-0.61, 4.82, 38.25], [-8.9, 5.72, 38.24], [-3.12, 1.22, 38.19], [-9.31, 3.72, 38.05], [-7.47, 0.62, 37.26], [-13.65, 4.32, 37.13], [-7.88, 2.61, 37.08], [-16.16, 1.72, 37.08], [-2.01, 5.25, 36.93], [-16.4, 3.71, 36.7], [-10.05, 5.86, 36.67], [-15.76, 6.05, 36.63], [-7.45, 4.47, 36.63], [-4.92, 0.02, 36.62], [-11.34, 3.72, 36.31], [-3.05, 0.61, 36.3], [-1.32, 1.58, 36.14], [-9.37, 2.2, 35.87], [-6.59, 5.96, 35.62], [-14.88, 4.58, 35.63], [-6.6, 2.17, 35.62], [-14.86, 2.16, 35.63], [-3.81, 2.18, 35.37], [-11.87, 1.57, 35.12], [-1.84, 3.72, 34.94], [-10.13, 0.62, 34.94], [-5.71, 4.48, 34.62], [-14.01, 6.06, 34.63], [-8.26, 0.01, 34.63], [-3.12, 5.85, 34.58], [-13.35, 3.72, 34.55], [-11.18, 5.25, 34.32], [-13.59, 1.72, 34.18], [-5.3, 2.62, 34.18], [-16.1, 4.32, 34.12], [-5.71, 0.62, 33.98], [-3.87, 3.72, 33.19], [-10.05, 1.21, 33.06], [-4.29, 5.71, 33.01], [-12.57, 4.82, 33.01], [-14.98, 2.15, 32.87], [-12.8, 0.61, 32.63], [-6.46, 2.75, 32.6], [-1.33, 3.12, 32.55], [-12.16, 2.95, 32.56], [-3.85, 1.37, 32.56], [-7.74, 0.62, 32.24], [-16.02, 3.71, 32.23], [-14.29, 4.68, 32.07], [-5.78, 5.3, 31.8], [-2.99, 2.86, 31.56], [-11.29, 1.48, 31.56], [-3.0, 5.27, 31.55], [-11.27, 5.26, 31.56], [-0.21, 5.28, 31.3], [-8.26, 4.65, 31.07], [-14.74, 0.63, 30.83], [-6.51, 3.73, 30.83], [-2.08, 1.4, 30.51], [-10.34, 2.93, 30.55], [-4.62, 3.12, 30.53], [-16.08, 2.74, 30.54], [-9.74, 0.6, 30.53], [-7.55, 2.15, 30.25], [-9.93, 4.82, 30.11], [-1.67, 5.69, 30.14], [-12.46, 1.17, 30.06], [-2.11, 3.74, 29.92], [-0.27, 0.57, 29.12], [-6.42, 4.36, 29.01], [-0.75, 2.55, 29.02], [-9.02, 1.72, 29.03], [-11.38, 5.18, 28.79], [-9.2, 3.73, 28.57], [-2.78, 5.85, 28.48], [-14.26, 6.15, 28.35], [-8.58, 6.06, 28.55], [-0.23, 4.46, 28.5], [-4.14, 3.85, 28.05], [-12.3, 0.49, 28.07], [-10.69, 1.58, 28.01], [-2.14, 2.28, 27.73], [-15.92, 5.84, 27.46], [-7.69, 4.57, 27.39], [-15.95, 2.13, 27.64], [-7.74, 2.21, 27.55], [-13.16, 2.36, 27.46], [-4.62, 1.5, 27.24], [-11.05, 3.71, 26.65], [-2.77, 0.57, 26.83], [-15.31, 4.41, 26.31], [-6.94, 6.16, 26.47], [-0.95, 0.04, 26.38], [-12.28, 5.97, 26.37], [-6.11, 3.67, 26.44], [-3.71, 5.53, 25.86], [-6.27, 1.74, 26.46], [-14.63, 2.58, 26.39], [-8.86, 4.43, 25.97], [-15.05, 0.91, 25.6]], "largest_force_eV_per_A": 0.055}, "notes_on_the_results": {"warnings": ["The joined cell has rearranged, moving an atom of Cl in CaCl₂ by 2.2 Å, and another search could end elsewhere.", "Alone, the slab of SrTa₄O₁₁ has rearranged, moving an atom of O by 1.9 Å. Its bare levels are that slab's, and the work is measured against it."]}, "run_times": ["structure search with the learned potential PET-MAD and D3 (232 atoms): 1,186 s on 16 vCPUs (AMD EPYC).", "r²SCAN+rVV10 potentials and edges of a bulk crystal in our DFT code, 2 runs (6 to 32 atoms): 4 to 9 s each on 16 vCPUs (AMD EPYC).", "HSE06 band edges of a bulk crystal in our DFT code (6 atoms): 8 s on 16 vCPUs (AMD EPYC).", "HSE06 band edges of a bulk crystal in our DFT code (32 atoms): 24 s on 60 vCPUs (AMD EPYC).", "r²SCAN+rVV10 relaxation of a slab in our DFT code, 5 runs (72 to 232 atoms): 113 to 2,699 s each on 16 vCPUs (AMD EPYC, Intel Xeon).", "r²SCAN+rVV10 single point of a slab in our DFT code, 5 runs (72 to 232 atoms): 41 to 610 s each on 16 vCPUs (Intel Xeon)."]}